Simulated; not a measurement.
{"property": "cleavage with guests", "host": "Al", "host_structure": "fcc", "plane": "(1 1 1)", "guest": "Ca on Al sites", "coverage": "3.63 per nm², which is 1 in 4 of the plane's own cells", "series": ["The cleavage of fcc Al on (1 1 1), with guests on Al sites, 1 in 4 cells", "The cleavage of fcc Al on (1 1 1), with Ca on Al sites"], "definition": "The guests lie in an ordered sheet at the cut. The work of separation is the energy to part the crystal at a cut, per unit area, and so is the sum of the two new faces' energies. The rigid one moves the two sides apart with no atom relaxed, and the traction is its slope with the opening. The relaxed work's change for each guest is the guest's energy on the new face less that in the crystal, which is the segregation energy in Rice and Wang's theory of embrittlement. A negative one weakens the crystal. The number of guests is fixed, as in a fast fracture, and every cell is neutral. The relaxed work takes them from their lowest form in the crystal to their lowest on a face, and the rigid one parts the crystal as it has relaxed around them. The rigid values are those of one cut. The cut one layer further along, or one that leaves the guests on the other half, can be weaker. Other defects of the same atoms in the crystal, such as an interstitial guest beside a vacancy, weren't searched, and may be lower. The z axis is the plane's normal, so a slab's upper face is (1 1 1).", "method": "r²SCAN in VASP 6.6.1 (a patched build), on 28 sites that are 16.1 Å thick, in a cell of 5.64 × 5.64 Å at 60°, with about 12.5 Å of vacuum once they're apart. The learned potential PET-MAD ranked the plane's cuts, of which r²SCAN's lowest was taken, and searched the clean faces for a reconstruction in this cell. It then relaxed the guest from the faces' outermost Al sites, and from each sort of Al site in the crystal, in 22 relaxations. r²SCAN relaxed the lowest forms, and every value and structure here is DFT's. In the crystal the plane's lattice and the cell's lean were held, and its height relaxed on the coarser mesh, so the traction at no opening isn't quite zero. The guest was given no moment of its own in its relaxations. Proposed forms in which a layer peels off, or a whole dense plane of a clean face slides onto other sites, were left out, since in a metastable crystal they begin another phase. The slab's middle, with 4 of its atoms, was held as in the crystal. The rest was relaxed on 48 k-points, and the energy is on 121 k-points, with Methfessel–Paxton smearing of 0.4 eV and, where its faces differ, a dipole correction. A relaxation had that only if the slab has a gap and its two vacuum levels differ by over 1 eV. The closed cell has the same points in the plane, and its cut was opened by lengthening its third vector, with fewer points along that as it opens, which can move the curve's tail by up to 3% of the work. All values are from plane waves to 600 eV and the PAW datasets Al and Ca_sv_GW. Stresses were corrected for the basis's Pulay stress. The clean cells were run without spin. PBEsol, RPBE and r²SCAN+rVV10 repeated the key energies, and the traction at r²SCAN's peak, as single points on its structures, strained to their own lattices, but for r²SCAN+rVV10, which is on r²SCAN's. The other functionals had the starting moments of r²SCAN's magnetic states, and tried no others. Bader's charges are from critic2. Neighbours are listed out to 3.44 Å, or to 1.22 times the nearest one's distance if that is more, and gaps are those on the k-mesh. There is no spin–orbit coupling, zero-point motion or temperature.", "known_errors": "On the cases calculated so far, the main method missed its check against published measurements, most of them taken from abstracts or at second hand: against solutes' measured enthalpies of segregation to elements' surfaces, the sign was right in 63 of 69. The size was off by 85% (0.33 eV) at the median of 30, and typically 1.7 times the measured one, and the order was right in 87% of the pairs whose measurements differ by over 30%. In a few tests, a finer k-mesh, a thicker slab or single points in a second code, our DFT code, moved a guest's change in the relaxed work by about 0.01 eV, or under 1% of its cell's work. A harder search of 9 random cases moved none by over 0.01 eV. Those forms are included, but a face, or a guest on a site, may have a lower one too. The changes in the rigid work and the traction depend far more on the guest's form, and on how it lies to the cut: with N in AlN, two equally low forms give the first as 0.0 and −1.0 eV. ", "change_in_the_relaxed_work_eV_per_guest": {"r2SCAN": -1.27, "PBEsol": -0.92, "RPBE": -1.05, "r2SCAN+rVV10": -1.27}, "agreement_on_that_change": "The methods agree on the sign. They span 0.35 eV, or 31% of their mean size.", "change_in_the_relaxed_work_percent": {"r2SCAN": -39.1, "PBEsol": -27.0, "RPBE": -38.9, "r2SCAN+rVV10": -33.4}, "change_in_the_rigid_work_eV_per_guest": {"r2SCAN": -0.37, "PBEsol": -0.28, "RPBE": -0.34, "r2SCAN+rVV10": -0.36}, "change_in_the_peak_traction_percent": {"r2SCAN": -15.0, "PBEsol": -6.7, "RPBE": -12.3, "r2SCAN+rVV10": -13.7}, "agreement_on_the_traction's_change": "The methods agree on the sign. They span 8.3 percentage points, or 70% of their mean size.", "relaxed_work_of_separation_J_per_m2": {"with_guests": {"r2SCAN": 1.151, "PBEsol": 1.427, "RPBE": 0.925, "r2SCAN+rVV10": 1.467}, "clean": {"r2SCAN": 1.89, "PBEsol": 1.954, "RPBE": 1.514, "r2SCAN+rVV10": 2.2}}, "peak_traction_GPa": {"with_guests": {"r2SCAN": 11.6, "PBEsol": 11.3, "RPBE": 9.48, "r2SCAN+rVV10": 12.1}, "clean": {"r2SCAN": 13.6, "PBEsol": 12.1, "RPBE": 10.8, "r2SCAN+rVV10": 14.0}}, "cut": {"bonds_broken_in_the_cell": "12 Al–Al of 2.82 Å", "outermost_atoms": "4 Al on both faces", "gap_between_its_atomic_planes_ang": 2.3}, "perfect_crystal_r2SCAN": {"space_group": "Fm-3m (225)", "conventional_cell_to_which_the_indices_refer": {"a_ang": 3.988}, "atoms": [{"element": "Al", "neighbours_ang": "12 Al at 2.820", "bader_charge_e": 0.0}]}, "guest_in_the_crystal_r2SCAN": {"distance_from_the_cut's_middle_ang": 1.23, "neighbours_ang": "6 Al at 2.820, 6 Al at 2.964", "bader_charge_e": 1.02, "expansion_along_the_normal_on_the_coarser_mesh_ang": 0.28, "that_on_the_finer_mesh_estimated_from_its_remaining_stress_ang": 0.33, "starts_on_the_coarser_mesh": [{"start": "one of the search's", "ended": "as the one given"}], "structure": {"cell_ang": [[5.64, 0.0, 0.0], [2.82, 4.884, 0.0], [-2.82, -1.628, 16.395]], "atoms_ang": ["Al 1.410 0.814 1.175", "Al 2.811 1.623 3.570", "Al 4.230 2.442 5.867", "Al 5.641 3.257 8.177", "Al 7.050 4.070 10.474", "Al 8.443 4.874 12.760", "Al 2.803 3.266 1.292", "Al 4.230 4.081 3.570", "Al 5.641 4.884 5.875", "Al 7.050 5.697 8.177", "Al 8.451 6.518 10.483", "Al 9.870 7.347 12.760", "Al 11.280 8.141 15.224", "Al 4.230 0.794 1.292", "Al 5.649 1.623 3.570", "Al 7.050 2.444 5.875", "Al 8.459 3.257 8.177", "Al 9.870 4.060 10.483", "Al 11.297 4.874 12.760", "Al 12.690 5.699 15.224", "Al 5.657 3.266 1.292", "Al 7.050 4.070 3.579", "Al 8.459 4.884 5.875", "Al 9.870 5.699 8.186", "Al 11.289 6.518 10.483", "Al 12.690 7.327 12.878", "Al 14.100 8.141 15.224", "Ca 9.870 5.699 15.224"]}}, "guest_on_a_face_r2SCAN": {"face": "upper", "height_over_the_host's_outermost_atom_ang": 1.23, "neighbours_ang": "6 Al at 3.076", "bader_charge_e": 1.27, "work_function_eV": {"upper_face": 2.16, "lower_face": 4.09}, "starts_on_the_coarser_mesh": [{"start": "one of the search's", "ended": "as the one given"}], "structure": {"cell_ang": [[5.64, 0.0, 0.0], [2.82, 4.884, 0.0], [0.0, 0.0, 26.3]], "atoms_ang": ["Al 1.409 0.812 6.206", "Al 2.819 1.626 8.527", "Al 4.229 2.440 10.837", "Al 5.639 3.254 13.158", "Al 7.049 4.068 15.505", "Al 8.480 4.894 17.806", "Al 2.819 3.254 6.191", "Al 4.229 4.067 8.527", "Al 5.638 4.882 10.834", "Al 7.049 5.696 13.158", "Al 8.462 6.508 15.467", "Al 9.869 7.300 17.806", "Al 11.293 8.130 20.039", "Al 4.229 0.812 6.191", "Al 5.638 1.626 8.527", "Al 7.049 2.440 10.834", "Al 8.459 3.254 13.158", "Al 9.869 4.072 15.467", "Al 11.258 4.894 17.806", "Al 12.689 5.713 20.039", "Al 5.638 3.254 6.191", "Al 7.049 4.068 8.521", "Al 8.459 4.882 10.834", "Al 9.869 5.696 13.158", "Al 11.275 6.508 15.467", "Al 12.689 7.324 17.755", "Al 14.084 8.130 20.039", "Ca 9.869 5.696 21.267"]}}, "clean_slab_r2SCAN": {"work_function_eV": 4.08, "largest_move_from_the_crystal's_sites_ang": 0.04}, "rigid_opening_with_guests_r2SCAN": {"columns": ["opening_ang", "energy_J_per_m2", "traction_GPa"], "rows": ["0 | 0.0 | -0.52", "0.25 | 0.131 | 9.3", "0.45 | 0.345 | 11.5", "0.49 | 0.391 | 11.6", "0.65 | 0.573 | 11.0", "0.9 | 0.827 | 9.25", "1.4 | 1.197 | 5.53", "2.2 | 1.491 | 2.31", "apart | 1.68 | –"]}, "rigid_opening_clean_r2SCAN": {"columns": ["opening_ang", "energy_J_per_m2", "traction_GPa"], "rows": ["0 | 0.0 | 0.33", "0.25 | 0.172 | 11.3", "0.45 | 0.427 | 13.6", "0.65 | 0.695 | 12.9", "0.9 | 0.986 | 10.3", "1.4 | 1.387 | 5.84", "2.2 | 1.692 | 2.41", "apart | 1.893 | –"]}, "run_times": ["r²SCAN relaxation of the crystal, in VASP (1 atoms): 97 s on 16 vCPUs (AMD EPYC).", "a search of cuts and their faces on the learned potential PET-MAD (7 atoms): 77 s on 16 vCPUs (AMD EPYC).", "r²SCAN relaxation of a slab, in VASP (7 atoms): 46 s on 16 vCPUs (AMD EPYC).", "r²SCAN relaxation of a slab, from a shake, in VASP (7 atoms): 198 s on 16 vCPUs (AMD EPYC).", "a search of faces in a wider cell on the learned potential PET-MAD (28 atoms): 206 s on 16 vCPUs (AMD EPYC).", "r²SCAN relaxation of a slab, in VASP, 2 runs (28 atoms): 111 to 286 s each on 32 vCPUs (AMD EPYC, Intel Xeon).", "r²SCAN relaxation of a slab, from a shake, in VASP (28 atoms): 769 s on 32 vCPUs (AMD EPYC).", "a search of a guest's sites on the learned potential PET-MAD (28 atoms): 72 s on 16 vCPUs (AMD EPYC).", "r²SCAN single point of the closed cell, in VASP, 3 runs (28 atoms): 97 to 330 s each on 32 vCPUs (AMD EPYC, Intel Xeon).", "r²SCAN single point of a slab, in VASP, 4 runs (28 atoms): 180 to 522 s each on 32 vCPUs (AMD EPYC, Intel Xeon).", "r²SCAN single point of a partly opened cut, in VASP, 13 runs (28 atoms): 197 to 474 s each on 32 vCPUs (AMD EPYC, Intel Xeon).", "PBEsol relaxation of the crystal, in VASP (1 atoms): 20 s on 16 vCPUs (AMD EPYC).", "PBEsol single point of the closed cell, in VASP, 2 runs (28 atoms): 110 to 165 s each on 32 vCPUs (AMD EPYC).", "PBEsol single point of a slab, in VASP, 4 runs (28 atoms): 73 to 123 s each on 32 vCPUs (AMD EPYC, Intel Xeon).", "PBEsol single point of a partly opened cut, in VASP, 2 runs (28 atoms): 100 to 159 s each on 32 vCPUs (AMD EPYC).", "RPBE relaxation of the crystal, in VASP (1 atoms): 23 s on 16 vCPUs (AMD EPYC).", "RPBE single point of the closed cell, in VASP, 2 runs (28 atoms): 101 to 140 s each on 32 vCPUs (AMD EPYC).", "RPBE single point of a slab, in VASP, 4 runs (28 atoms): 60 to 152 s each on 32 vCPUs (AMD EPYC).", "RPBE single point of a partly opened cut, in VASP, 2 runs (28 atoms): 137 to 154 s each on 32 vCPUs (AMD EPYC).", "r²SCAN+rVV10 single point of the closed cell, in VASP, 2 runs (28 atoms): 144 to 224 s each on 32 vCPUs (AMD EPYC, Intel Xeon).", "r²SCAN+rVV10 single point of a slab, in VASP, 4 runs (28 atoms): 183 to 448 s each on 32 vCPUs (AMD EPYC).", "r²SCAN+rVV10 single point of a partly opened cut, in VASP, 2 runs (28 atoms): 382 to 612 s each on 32 vCPUs (AMD EPYC).", "r²SCAN relaxation of the crystal with its guest, in VASP (28 atoms): 326 s on 32 vCPUs (AMD EPYC)."]}